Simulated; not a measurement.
{"formula": "Pd13S3", "space_group": "Fd-3m", "property": "Bader charges", "method": {"name": "r²SCAN, with Bader's analysis of the density", "program": "our DFT code", "known_error": "In our tests on over 100 crystals, our DFT code's and VASP's mean charges of an element differed by 0.01 e in the median, and by about 0.3 e at most, in perchlorates, where our DFT code's match a calculation with all the electrons."}, "notes": ["Sites are numbered by element in the order of the structure's list, and are given only where an element's atoms differ by 0.05 e or more.", "A Bader charge is not an oxidation state: in a salt it's usually smaller, and in an alloy it also counts how the atoms share the space.", "Our own script averages the atoms' charges, and gives any maximum of the density on a bond between two like atoms of a non-metal or metalloid to those atoms.", "Electrons between the atoms, as in an electride, count as an atom's unless the density has a maximum there."], "structure": {"origin_choice": 2, "cell": {"a": 12.384}, "sites": [["Pd", "8a", 0.125, 0.125, 0.125], ["Pd", "16d", 0.5, 0.5, 0.5], ["Pd", "32e", 0.2716, 0.2716, 0.2716], ["Pd", "48f", 0.3473, 0.125, 0.125], ["S", "8b", 0.375, 0.375, 0.375], ["S", "16c", 0, 0, 0]], "relaxed_in": "r²SCAN", "starting_structure": "a guess, made by putting other elements into another crystal's structure, and relaxing or resizing it with learned potentials"}, "values": {"mean_charges_e": {"Pd": 0.06, "S": -0.26}, "charges_of_unlike_sites_e": {"Pd1": 0.11, "Pd2": 0.01, "Pd3": 0.03, "Pd4": 0.09, "S1": -0.12, "S2": -0.33}, "mean_basin_volumes_Å3": {"Pd": 15.1, "S": 13.6}}, "ground_state": {"method": "r²SCAN", "program": "our DFT code", "energy_above_hull_meV_per_atom": 96, "magnetic_order": "none"}, "run_times": {"this_property": ["Our DFT code, r²SCAN single point with Bader charges (32 atoms, 6×6×6 k-mesh): 24 s on 16 vCPUs (Intel Xeon)."]}}